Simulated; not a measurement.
{"material": "Pnma TaVO₅(010) on I4₁/amd ZrSiO₄(100)", "family": "junctions of semiconductors and insulators", "design": {"substrate": "ZrSiO4", "film": "TaVO5", "fit": 1}, "method": "One abrupt interface between two stoichiometric slabs in vacuum, at 0 K, with the film strained to the substrate. Indices are on the axes of each space group's standard setting. Each crystal was relaxed beforehand in r²SCAN+rVV10 in VASP. The learned potential PET-MAD ranked its faces and endings, and with D3 chose the arrangement, and but for magnetic metals and some other magnets set the film's thinning and inner displacements and each slab's far face, which DFT holds as they are. r²SCAN+rVV10 in our DFT code (PAW, 480 eV, dipole correction) relaxed up to 6 Å on each side of the interface, and the same atoms of each slab alone, for up to three pairs of endings. The values are those of the pair with the highest work of separation less the cost of its two cuts, which is the potential's less what the bare slabs gain in DFT. Band edges are those of the unstrained bulk crystals in HSE06, plus any spin–orbit shift from r²SCAN in VASP, lined up by the atoms' potentials in each slab's middle, and followed to the interface along any field there.", "check_against_measurements": {"summary": "The valence offsets were compared with published measurements on 103 pairs, whatever face was measured, and the conduction offsets on 40, many of them derived from measured gaps. They were 0.91 and 0.93 eV off (root mean square). Half of the valence offsets were within 0.38 eV, but 19 missed by over 1 eV, and the worst by 3.9 eV. Sorted afterwards, those with a face that is said to be made neutral by a partly filled plane, or with a warning of a field, did no better than predicting no change, and those with a gap of over 6 eV were about 1.2 eV off. The work and the dipole are unchecked. About a fifth of the library was added after this comparison: most of its magnets, ordered alloys and semimetals, every crystal of over 24 atoms, and those with Pr, Nd or a noble gas.", "properties": {"valence offset": {"bar": "missed, with a mean error in a change of 0.92 eV, against a bar of 0.35 and 1.76 for predicting no change", "least_change_taken_as_resolved": "0.95 eV"}, "conduction offset": {"bar": "missed, with a mean error in a change of 0.70 eV, against a bar of 0.35 and 1.42 for predicting no change", "least_change_taken_as_resolved": "0.95 eV"}}}, "warnings": ["Only those faces of TaVO₅ that have small cells were tried, so it may have one of lower energy.", "Nothing tests how far the two crystals would react in time, or whether this interface could be grown. Other faces, endings or oxygen contents can give very different values."], "caution": "Some of these results are doubtful; see the notes after them.", "substrate": {"formula": "ZrSiO4", "space_group": "I4_1/amd", "lattice_lengths_A": [6.605, 6.605, 5.99], "face": "(100)", "cells_in_the_ending": 1, "outer_planes_before_relaxing": "O₂, Zr₂Si₂O₄ at 1.2 Å, O₂ at 2.4 Å", "on_the_relaxed_bare_face": "each element's outermost atom lies at a depth of 0.0 Å for O, 1.1 Å for Si and 1.2 Å for Zr", "hse06_gap_eV": 6.49, "r2scan_rvv10_gap_without_spin_orbit_coupling_eV": 5.27, "spin_orbit_coupling_included": true, "bare_ionisation_energy_eV": 9.0, "bare_electron_affinity_eV": 2.51}, "film": {"formula": "TaVO5", "space_group": "Pnma", "lattice_lengths_A": [11.886, 5.54, 6.951], "face": "(010)", "cells_in_the_ending": 1, "outer_planes_before_relaxing": "O₃, Ta₂V₂O₄ at 1.4 Å, O₆ at 2.8 Å (the cut goes through a plane of O₆, and leaves it partly filled, with O₃)", "on_the_relaxed_bare_face": "each element's outermost atom lies at a depth of 0.0 Å for O, 1.5 Å for Ta and 1.5 Å for V", "note": "The lattice lengths are the unstrained crystal's, and the bare levels the strained film's.", "hse06_gap_eV": 3.5, "r2scan_rvv10_gap_without_spin_orbit_coupling_eV": 2.52, "spin_orbit_coupling_included": true, "bare_ionisation_energy_eV": 9.39, "bare_electron_affinity_eV": 5.9}, "fit": "1 cell of TaVO₅(010) on 2 of ZrSiO₄(100), with [001] along [010], in 79.1 Å² and 242 atoms; the film is strained by +0.8% and −5.0% in the plane and +1.8% along its normal", "values": {"valence_offset_eV": -0.37, "conduction_offset_eV": -3.36, "work_of_separation_J_per_m2": 1.34, "shortest_distance_across_A": 1.97, "interface_dipole_eV": 0.02, "alignment": "staggered (type II), with the lower conduction edge in TaVO₅ and the higher valence edge in ZrSiO₄"}, "standard_errors": {}, "definitions": {"valence_offset_eV": "The film's valence edge less the substrate's.", "conduction_offset_eV": "The film's conduction edge less the substrate's.", "work_of_separation_J_per_m2": "The energy to part the interface into two relaxed slabs, with the film still strained.", "shortest_distance_across_A": "The shortest distance between an atom of the substrate and one of the film.", "interface_dipole_eV": "How far joining raises the film's levels against the substrate's, from where a common vacuum level puts them."}, "search": ["the learned potential PET-MAD, with D3's dispersion, relaxed 32 placings, and has a work of separation of 1.32 J/m² for this one", "ZrSiO₄ ends, before relaxing and in one cell of its face, in O₂, Zr₂Si₂O₄ at 1.2 Å, O₂ at 2.4 Å", "TaVO₅ ends, before relaxing and in one cell of its face, in O₃, Ta₂V₂O₄ at 1.4 Å, O₆ at 2.8 Å (the cut goes through a plane of O₆, and leaves it partly filled, with O₃)"], "other_endings": [], "bonding": "shortest distance across 1.97 Å (Ta–O, the film's atom first); contacts within 1.17 times their covalent radii and 0.7 Å of both atoms' shortest: Ta–O 2.5 per nm² at 1.97–2.00 Å, O–Zr 5.1 per nm² at 2.09–2.50 Å", "structure": {"cell_A": [[0.0, 6.605, 0.0], [-11.979, 0.0, 0.0], [0.0, 0.0, 53.76]], "symbols": "O O Zr Zr Si Si O O O O O O O O Zr Zr Si Si O O O O O O O O Zr Zr Si Si O O O O O O O O Zr Zr Si Si O O O O O O O O Zr Zr Si Si O O O O O O O O Zr Zr Si Si O O O O O O O O Zr Zr Si Si O O O O O O O O Zr Zr Si Si O O O O O O O O Zr Zr Si Si O O O O O O O O Zr Zr Si Si O O O O O O O O Zr Zr Si Si O O O O O O O O Zr Zr Si Si O O O O O O O O O Ta Ta V V O O O O O O O O O O Ta Ta V V O O O O O O O O O O Ta Ta V V O O O O O O O O O O Ta Ta V V O O O O O O O O O O Ta Ta V V O O O O O O O O O O Ta Ta V V O O O O O O O O O O Ta Ta V V O O O O O O O", "substrate_atoms": 144, "positions_from_the_learned_potential_A": [[-1.24, 3.3, 7.33], [-0.26, 6.6, 7.33], [-4.56, 6.6, 8.55], [-2.92, 3.3, 8.55], [-6.02, 3.3, 8.39], [-1.47, 6.6, 8.39], [-4.88, 2.11, 8.37], [-2.6, 1.19, 8.37], [-4.88, 4.49, 8.37], [-2.6, 5.41, 8.37], [-0.49, 6.6, 9.74], [-1.01, 3.3, 9.74], [-4.09, 6.6, 10.59], [-3.4, 3.3, 10.59], [-1.48, 3.3, 11.8], [-6.01, 6.61, 11.8], [-3.0, 6.6, 11.8], [-4.48, 3.3, 11.8], [-1.93, 5.38, 11.81], [-5.55, 4.52, 11.81], [-1.93, 1.22, 11.81], [-5.55, 2.08, 11.81], [-3.42, 3.3, 13.02], [-4.07, 0.0, 13.02], [-1.07, 3.3, 13.89], [-0.42, 0.0, 13.89], [-4.49, 0.0, 15.11], [-2.99, 3.3, 15.11], [-5.99, 3.3, 15.11], [-1.5, 0.0, 15.11], [-4.92, 2.08, 15.11], [-2.57, 1.22, 15.11], [-4.92, 4.52, 15.11], [-2.57, 5.39, 15.11], [-0.42, 0.0, 16.32], [-1.07, 3.3, 16.32], [-4.07, 0.0, 17.19], [-3.42, 3.3, 17.19], [-1.5, 3.3, 18.41], [-5.99, 0.0, 18.41], [-2.99, 0.0, 18.41], [-4.49, 3.3, 18.41], [-1.92, 5.39, 18.41], [-5.57, 4.52, 18.41], [-1.92, 1.22, 18.41], [-5.57, 2.08, 18.41], [-3.42, 3.3, 19.63], [-4.07, 0.0, 19.63], [-1.07, 3.3, 20.49], [-0.42, 0.0, 20.49], [-4.48, 6.6, 21.71], [-3.0, 3.31, 21.73], [-6.0, 3.3, 21.73], [-1.5, 0.0, 21.71], [-4.93, 2.08, 21.71], [-2.58, 1.21, 21.72], [-4.93, 4.52, 21.69], [-2.57, 5.4, 21.7], [-0.42, 0.01, 22.91], [-1.1, 3.32, 22.92], [-4.08, 6.54, 23.82], [-3.48, 3.35, 23.77], [-1.54, 3.28, 25.03], [-5.97, 6.59, 24.99], [-2.97, 6.57, 25.02], [-4.47, 3.28, 25.07], [-1.87, 5.39, 25.05], [-5.58, 4.49, 25.18], [-1.95, 1.21, 24.96], [-5.52, 2.03, 24.99], [-3.35, 3.3, 26.21], [-4.04, 6.5, 26.26], [-7.23, 3.3, 7.33], [-6.25, 6.6, 7.33], [-10.55, 6.6, 8.55], [-8.91, 3.3, 8.55], [-0.03, 3.3, 8.39], [-7.46, 6.6, 8.39], [-10.87, 2.11, 8.37], [-8.59, 1.19, 8.37], [-10.87, 4.49, 8.37], [-8.59, 5.41, 8.37], [-6.48, 6.6, 9.74], [-7.0, 3.3, 9.74], [-10.08, 6.6, 10.59], [-9.39, 3.3, 10.59], [-7.47, 3.3, 11.8], [-0.02, 6.61, 11.8], [-8.99, 6.6, 11.8], [-10.47, 3.3, 11.8], [-7.92, 5.38, 11.81], [-11.54, 4.52, 11.81], [-7.92, 1.22, 11.81], [-11.54, 2.08, 11.81], [-9.41, 3.3, 13.02], [-10.06, 0.0, 13.02], [-7.06, 3.3, 13.89], [-6.41, 0.0, 13.89], [-10.48, 0.0, 15.11], [-8.98, 3.3, 15.11], [0.0, 3.3, 15.11], [-7.49, 0.0, 15.11], [-10.91, 2.08, 15.11], [-8.56, 1.22, 15.11], [-10.91, 4.52, 15.11], [-8.56, 5.39, 15.11], [-6.41, 0.0, 16.32], [-7.06, 3.3, 16.32], [-10.06, 0.0, 17.19], [-9.41, 3.3, 17.19], [-7.49, 3.3, 18.41], [0.0, 0.0, 18.41], [-8.98, 0.0, 18.41], [-10.48, 3.3, 18.41], [-7.91, 5.39, 18.41], [-11.56, 4.52, 18.41], [-7.91, 1.22, 18.41], [-11.56, 2.08, 18.41], [-9.41, 3.3, 19.63], [-10.06, 0.0, 19.63], [-7.06, 3.3, 20.49], [-6.41, 0.0, 20.49], [-10.48, 0.0, 21.72], [-8.98, 3.3, 21.73], [-0.01, 3.3, 21.72], [-7.49, 6.6, 21.71], [-10.91, 2.09, 21.71], [-8.55, 1.21, 21.71], [-10.91, 4.53, 21.7], [-8.56, 5.39, 21.71], [-6.4, 6.59, 22.93], [-7.06, 3.3, 22.95], [-10.03, 6.6, 23.81], [-9.42, 3.32, 23.75], [-7.55, 3.28, 25.07], [-11.97, 0.02, 25.01], [-8.94, 6.57, 25.0], [-10.47, 3.32, 25.02], [-7.84, 5.38, 25.03], [-11.54, 4.55, 25.02], [-7.87, 1.17, 25.04], [-11.54, 2.1, 24.94], [-9.34, 3.31, 26.16], [-9.97, 6.48, 26.25], [-0.87, 3.24, 45.99], [-6.87, 2.59, 46.02], [-10.66, 1.38, 46.43], [-4.31, 5.82, 44.6], [-10.46, 0.46, 44.99], [-1.0, 4.44, 45.0], [-6.88, 1.42, 44.97], [-2.73, 5.13, 45.31], [-8.46, 0.72, 44.88], [-11.72, 5.6, 45.34], [-5.6, 0.17, 45.54], [-3.69, 0.5, 43.46], [-9.8, 5.64, 43.43], [-5.17, 4.6, 43.58], [-11.32, 1.46, 43.61], [-6.39, 2.12, 43.41], [-0.78, 3.81, 43.38], [-5.99, 3.53, 42.09], [-11.91, 2.49, 42.13], [-9.32, 4.86, 42.08], [-3.28, 1.31, 41.94], [-7.59, 4.52, 42.22], [-1.61, 1.38, 41.96], [-10.2, 3.39, 42.02], [-4.03, 2.79, 41.99], [-0.83, 3.64, 40.73], [-6.66, 2.33, 40.72], [-11.28, 1.39, 40.66], [-5.27, 4.66, 40.69], [-9.74, 5.74, 40.7], [-3.88, 0.39, 40.67], [-4.56, 5.71, 39.28], [-10.51, 0.34, 39.28], [-1.15, 4.46, 39.29], [-7.12, 1.54, 39.28], [-2.84, 4.81, 39.27], [-8.83, 1.32, 39.28], [-0.18, 5.84, 39.28], [-6.35, 0.06, 39.28], [-3.88, 0.39, 37.89], [-9.71, 5.69, 37.92], [-5.27, 4.67, 37.87], [-11.24, 1.34, 37.84], [-6.65, 2.34, 37.85], [-0.8, 3.6, 37.87], [-5.98, 3.62, 36.46], [-0.03, 2.38, 36.46], [-9.39, 4.88, 36.47], [-3.42, 1.18, 36.46], [-7.7, 4.52, 36.45], [-1.71, 1.41, 36.46], [-10.36, 3.5, 36.46], [-4.19, 2.67, 36.46], [-0.83, 3.64, 35.09], [-6.66, 2.33, 35.07], [-11.28, 1.39, 35.02], [-5.27, 4.66, 35.05], [-9.74, 5.74, 35.05], [-3.88, 0.39, 35.02], [-4.56, 5.71, 33.64], [-10.51, 0.34, 33.64], [-1.15, 4.46, 33.65], [-7.12, 1.54, 33.64], [-2.84, 4.81, 33.63], [-8.83, 1.32, 33.64], [-0.18, 5.84, 33.64], [-6.35, 0.06, 33.64], [-3.93, 0.49, 32.28], [-9.58, 5.58, 32.43], [-5.25, 4.78, 32.11], [-11.16, 1.23, 32.09], [-6.58, 2.43, 32.28], [-0.76, 3.46, 32.35], [-5.96, 3.6, 30.78], [-11.97, 2.38, 30.83], [-9.34, 4.91, 30.91], [-3.38, 1.28, 30.91], [-7.67, 4.41, 30.69], [-1.69, 1.21, 30.91], [-10.48, 3.62, 30.76], [-4.04, 2.81, 30.89], [-1.28, 3.5, 29.76], [-6.54, 2.06, 29.63], [-11.34, 1.55, 29.26], [-5.27, 4.58, 29.15], [-9.65, 6.03, 29.76], [-4.09, 0.57, 29.42], [-4.43, 5.9, 28.15], [-10.71, 0.23, 28.07], [-1.13, 4.38, 28.34], [-7.17, 1.55, 28.1], [-2.63, 5.31, 28.18], [-8.81, 1.16, 28.14], [-11.58, 5.18, 28.55], [-6.18, 0.15, 27.43], [-0.25, 0.45, 27.02], [-6.94, 2.85, 27.11], [-0.91, 3.35, 27.09]], "relaxed_positions_A": [[-1.24, 3.3, 7.33], [-0.26, 6.6, 7.33], [-4.56, 6.6, 8.55], [-2.92, 3.3, 8.55], [-6.02, 3.3, 8.39], [-1.47, 6.6, 8.39], [-4.88, 2.11, 8.37], [-2.6, 1.19, 8.37], [-4.88, 4.49, 8.37], [-2.6, 5.41, 8.37], [-0.49, 6.6, 9.74], [-1.01, 3.3, 9.74], [-4.09, 6.6, 10.59], [-3.4, 3.3, 10.59], [-1.48, 3.3, 11.8], [-6.01, 6.61, 11.8], [-3.0, 6.6, 11.8], [-4.48, 3.3, 11.8], [-1.93, 5.38, 11.81], [-5.55, 4.52, 11.81], [-1.93, 1.22, 11.81], [-5.55, 2.08, 11.81], [-3.42, 3.3, 13.02], [-4.07, 0.0, 13.02], [-1.07, 3.3, 13.89], [-0.42, 0.0, 13.89], [-4.49, 0.0, 15.11], [-2.99, 3.3, 15.11], [-5.99, 3.3, 15.11], [-1.5, 0.0, 15.11], [-4.92, 2.08, 15.11], [-2.57, 1.22, 15.11], [-4.92, 4.52, 15.11], [-2.57, 5.39, 15.11], [-0.42, 0.0, 16.32], [-1.07, 3.3, 16.32], [-4.07, 0.0, 17.19], [-3.42, 3.3, 17.19], [-1.5, 3.3, 18.41], [-5.99, 0.0, 18.41], [-2.99, 0.0, 18.41], [-4.49, 3.3, 18.41], [-1.92, 5.39, 18.41], [-5.57, 4.52, 18.41], [-1.92, 1.22, 18.41], [-5.57, 2.08, 18.41], [-3.42, 3.3, 19.63], [-4.07, 0.0, 19.63], [-1.07, 3.3, 20.49], [-0.42, 0.0, 20.49], [-4.48, 6.6, 21.7], [-3.0, 3.31, 21.72], [-6.0, 3.3, 21.72], [-1.5, 0.0, 21.71], [-4.93, 2.07, 21.71], [-2.58, 1.22, 21.72], [-4.93, 4.52, 21.7], [-2.57, 5.4, 21.71], [-0.42, 0.01, 22.92], [-1.1, 3.32, 22.93], [-4.08, 6.53, 23.82], [-3.47, 3.35, 23.77], [-1.55, 3.28, 25.02], [-5.97, 6.59, 24.97], [-2.97, 6.57, 25.01], [-4.47, 3.27, 25.07], [-1.87, 5.39, 25.05], [-5.58, 4.49, 25.19], [-1.95, 1.21, 24.96], [-5.52, 2.02, 25.0], [-3.36, 3.3, 26.22], [-4.04, 6.5, 26.26], [-7.23, 3.3, 7.33], [-6.25, 6.6, 7.33], [-10.55, 6.6, 8.55], [-8.91, 3.3, 8.55], [-0.03, 3.3, 8.39], [-7.46, 6.6, 8.39], [-10.87, 2.11, 8.37], [-8.59, 1.19, 8.37], [-10.87, 4.49, 8.37], [-8.59, 5.41, 8.37], [-6.48, 6.6, 9.74], [-7.0, 3.3, 9.74], [-10.08, 6.6, 10.59], [-9.39, 3.3, 10.59], [-7.47, 3.3, 11.8], [-0.02, 6.61, 11.8], [-8.99, 6.6, 11.8], [-10.47, 3.3, 11.8], [-7.92, 5.38, 11.81], [-11.54, 4.52, 11.81], [-7.92, 1.22, 11.81], [-11.54, 2.08, 11.81], [-9.41, 3.3, 13.02], [-10.06, 0.0, 13.02], [-7.06, 3.3, 13.89], [-6.41, 0.0, 13.89], [-10.48, 0.0, 15.11], [-8.98, 3.3, 15.11], [0.0, 3.3, 15.11], [-7.49, 0.0, 15.11], [-10.91, 2.08, 15.11], [-8.56, 1.22, 15.11], [-10.91, 4.52, 15.11], [-8.56, 5.39, 15.11], [-6.41, 0.0, 16.32], [-7.06, 3.3, 16.32], [-10.06, 0.0, 17.19], [-9.41, 3.3, 17.19], [-7.49, 3.3, 18.41], [0.0, 0.0, 18.41], [-8.98, 0.0, 18.41], [-10.48, 3.3, 18.41], [-7.91, 5.39, 18.41], [-11.56, 4.52, 18.41], [-7.91, 1.22, 18.41], [-11.56, 2.08, 18.41], [-9.41, 3.3, 19.63], [-10.06, 0.0, 19.63], [-7.06, 3.3, 20.49], [-6.41, 0.0, 20.49], [-10.48, 0.0, 21.71], [-8.98, 3.3, 21.71], [-0.01, 3.31, 21.72], [-7.49, 6.6, 21.7], [-10.92, 2.08, 21.71], [-8.55, 1.22, 21.72], [-10.92, 4.53, 21.71], [-8.56, 5.39, 21.71], [-6.41, 6.59, 22.93], [-7.06, 3.3, 22.95], [-10.03, 6.6, 23.81], [-9.42, 3.32, 23.75], [-7.55, 3.28, 25.06], [-11.96, 0.02, 24.99], [-8.94, 6.56, 25.0], [-10.46, 3.32, 25.02], [-7.84, 5.38, 25.01], [-11.54, 4.55, 25.03], [-7.87, 1.16, 25.05], [-11.54, 2.1, 24.95], [-9.34, 3.31, 26.17], [-9.95, 6.45, 26.26], [-0.88, 3.24, 45.97], [-6.87, 2.59, 46.0], [-10.66, 1.38, 46.41], [-4.31, 5.83, 44.58], [-10.46, 0.46, 44.97], [-1.01, 4.45, 44.98], [-6.88, 1.42, 44.95], [-2.74, 5.13, 45.29], [-8.46, 0.72, 44.86], [-11.72, 5.61, 45.32], [-5.61, 0.17, 45.52], [-3.69, 0.5, 43.44], [-9.8, 5.64, 43.41], [-5.17, 4.6, 43.57], [-11.33, 1.47, 43.6], [-6.39, 2.12, 43.4], [-0.78, 3.81, 43.36], [-5.99, 3.53, 42.08], [-11.91, 2.49, 42.12], [-9.32, 4.87, 42.06], [-3.28, 1.31, 41.92], [-7.59, 4.52, 42.2], [-1.62, 1.38, 41.94], [-10.2, 3.39, 42.0], [-4.04, 2.79, 41.97], [-0.83, 3.64, 40.71], [-6.66, 2.34, 40.7], [-11.28, 1.39, 40.64], [-5.27, 4.67, 40.67], [-9.74, 5.74, 40.68], [-3.89, 0.4, 40.65], [-4.57, 5.71, 39.26], [-10.52, 0.35, 39.26], [-1.16, 4.46, 39.27], [-7.12, 1.55, 39.27], [-2.84, 4.82, 39.25], [-8.83, 1.33, 39.26], [-0.19, 5.85, 39.26], [-6.35, 0.06, 39.27], [-3.89, 0.4, 37.87], [-9.72, 5.7, 37.9], [-5.28, 4.67, 37.85], [-11.25, 1.34, 37.82], [-6.66, 2.34, 37.83], [-0.8, 3.61, 37.85], [-5.98, 3.63, 36.44], [-0.03, 2.39, 36.44], [-9.39, 4.88, 36.45], [-3.42, 1.19, 36.44], [-7.71, 4.52, 36.43], [-1.71, 1.41, 36.44], [-10.36, 3.5, 36.44], [-4.2, 2.67, 36.44], [-0.83, 3.64, 35.07], [-6.66, 2.34, 35.06], [-11.28, 1.39, 35.0], [-5.27, 4.67, 35.03], [-9.74, 5.74, 35.04], [-3.89, 0.4, 35.01], [-4.57, 5.71, 33.62], [-10.52, 0.35, 33.62], [-1.16, 4.46, 33.63], [-7.12, 1.55, 33.62], [-2.84, 4.82, 33.61], [-8.83, 1.33, 33.62], [-0.19, 5.85, 33.62], [-6.35, 0.06, 33.62], [-3.91, 0.5, 32.29], [-9.58, 5.58, 32.43], [-5.24, 4.78, 32.09], [-11.16, 1.24, 32.08], [-6.57, 2.43, 32.27], [-0.76, 3.46, 32.34], [-5.94, 3.6, 30.75], [-11.97, 2.38, 30.8], [-9.34, 4.91, 30.9], [-3.37, 1.27, 30.9], [-7.66, 4.42, 30.69], [-1.69, 1.21, 30.9], [-10.47, 3.62, 30.74], [-4.04, 2.8, 30.87], [-1.28, 3.52, 29.77], [-6.53, 2.06, 29.64], [-11.34, 1.55, 29.25], [-5.28, 4.57, 29.14], [-9.64, 6.05, 29.75], [-4.08, 0.55, 29.42], [-4.44, 5.89, 28.13], [-10.7, 0.22, 28.04], [-1.12, 4.39, 28.33], [-7.16, 1.56, 28.1], [-2.62, 5.31, 28.18], [-8.81, 1.19, 28.14], [-11.56, 5.16, 28.54], [-6.18, 0.16, 27.45], [-0.25, 0.44, 27.02], [-6.92, 2.86, 27.11], [-0.91, 3.34, 27.09]], "largest_force_eV_per_A": 0.033}, "notes_on_the_results": {"warnings": ["TaVO₅'s bare levels, and so the dipole, are those of its partly filled plane, and may be far from a real surface's. So may the line-up, where the crystals hardly bond.", "The joined cell has rearranged, moving an atom of O in TaVO₅ by 1.4 Å, and another search could end elsewhere."]}, "run_times": ["structure search with the learned potential PET-MAD and D3 (242 atoms): 642 s on 16 vCPUs (Intel Xeon).", "r²SCAN+rVV10 potentials and edges of a bulk crystal in our DFT code, 2 runs (12 to 28 atoms): 5 to 12 s each on 16 vCPUs (AMD EPYC, Intel Xeon).", "HSE06 band edges of a bulk crystal in our DFT code (12 atoms): 9 s on 16 vCPUs (AMD EPYC).", "HSE06 band edges of a bulk crystal in our DFT code (28 atoms): 8 s on 60 vCPUs (AMD EPYC).", "r²SCAN+rVV10 relaxation of a slab in our DFT code, 3 runs (98 to 242 atoms): 126 to 1,089 s each on 16 vCPUs (AMD EPYC, Intel Xeon).", "r²SCAN+rVV10 single point of a slab in our DFT code, 3 runs (98 to 242 atoms): 69 to 364 s each on 16 vCPUs (AMD EPYC)."]}